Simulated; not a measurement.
{"series": "The midpoint of the slip by 1/6[1 1 -2] on (1 1 1) in fcc Ag(1−x)Mg(x)", "what_changes": "the composition", "about": "These values are gathered from the members' own records, and the series may have further members that aren't given here. A pair of members is compared in the methods that have both. The methods disagree on it if two put it in opposite orders, each by more than any stated margin, and it's otherwise too close to tell if one is within that margin. Signs are counted likewise. A percentage is null where the mean size is within the margin. Agreement between methods doesn't show that they're right.", "quantities": [{"quantity": "the fault's energy, in mJ/m²", "methods_and_checks": ["r²SCAN relaxed a member in the DFT code, with plane waves and PAW, and any other functional is a single point on that structure, scaled to its own volume but for HSE06 and TASK. The energy of slip hasn't been checked against measurements."], "members": [{"member": "x = 0", "r2SCAN": 101.0, "PBEsol": 118.0, "RPBE": 82.6}, {"member": "x = 0.083", "note": "Its 3 quasirandom cells span 0.2 mJ/m².", "r2SCAN": 98.2, "PBEsol": 113.0, "RPBE": 80.5}, {"member": "x = 0.167", "note": "Its 3 quasirandom cells span 2.1 mJ/m².", "r2SCAN": 93.7, "PBEsol": 104.0, "RPBE": 77.9}, {"member": "x = 0.25", "note": "Its 3 quasirandom cells span 2.2 mJ/m².", "r2SCAN": 90.3, "PBEsol": 95.5, "RPBE": 76.3}], "agreement": {"margin": 3.0, "all methods": {"on_each_member's_sign": {"agree": 4, "disagree": 0}, "on_each_pair's_order": {"agree": 3, "disagree": 0, "too_close_to_tell": 3}}, "PBEsol against r2SCAN": {"on_each_member's_sign": {"agree": 4, "disagree": 0}, "on_each_pair's_order": {"agree": 5, "disagree": 0, "too_close_to_tell": 1}, "mean_difference": 11.8, "mean_absolute_difference_as_percent_of_the_mean_size": 12.3, "mean_absolute_difference_in_changes_between_members_as_percent_of_their_mean_size": 109.0}, "RPBE against r2SCAN": {"on_each_member's_sign": {"agree": 4, "disagree": 0}, "on_each_pair's_order": {"agree": 3, "disagree": 0, "too_close_to_tell": 3}, "mean_difference": -16.5, "mean_absolute_difference_as_percent_of_the_mean_size": 17.2, "mean_absolute_difference_in_changes_between_members_as_percent_of_their_mean_size": 41.3}}}]}